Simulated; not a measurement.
{"series": "Ordered monolayers: R–COOH → RCOO* + ½ H₂; bare Re(0001); 5.08 molecules per nm²", "what_changes": "the tail", "about": "These values are gathered from the members' own records, and the series may have further members that aren't given here. A pair of members is compared in the methods that have both. The methods disagree on it if two put it in opposite orders, each by more than any stated margin, and it's otherwise too close to tell if one is within that margin. Signs are counted likewise. A percentage is null where the mean size is within the margin. Agreement between methods doesn't show that they're right.", "quantities": [{"quantity": "the energy of the equation, per molecule, in eV", "methods_and_checks": ["Plane-wave PAW DFT in VASP 6.6.1, at 0 K with no vibrations. rev-vdW-DF2 relaxed the structures, and r²SCAN+rVV10, optB88-vdW and BEEF-vdW are single points on those. These calculations missed our marks against measured monolayers, as their changes of work function are off by 69 to 87%, mostly too negative, and their energies are unchecked. A second, harder search of 55 random layers found a packing over 0.1 eV lower for 3 of them, by up to 0.3 eV (16%). It moved their changes of work function, which depend strongly on the packing, by about 0.14 eV (12%) on average, and by up to 1.6 eV."], "members": [{"member": "R = butyl", "rev-vdW-DF2": -1.74, "r²SCAN+rVV10": -1.88, "optB88-vdW": -1.95, "BEEF-vdW": -1.39}, {"member": "R = phenyl", "rev-vdW-DF2": -1.86, "r²SCAN+rVV10": -2.05, "optB88-vdW": -2.06, "BEEF-vdW": -1.37}, {"member": "R = octyl", "rev-vdW-DF2": -2.05, "r²SCAN+rVV10": -2.18, "optB88-vdW": -2.4, "BEEF-vdW": -1.65}, {"member": "R = dodecyl", "rev-vdW-DF2": -2.32, "r²SCAN+rVV10": -2.5, "optB88-vdW": -2.82, "BEEF-vdW": -1.7}, {"member": "R = octadecyl", "rev-vdW-DF2": -2.81, "r²SCAN+rVV10": -2.99, "optB88-vdW": -3.53, "BEEF-vdW": -2.06}], "agreement": {"margin": 0.1, "all methods": {"on_each_member's_sign": {"agree": 5, "disagree": 0}, "on_each_pair's_order": {"agree": 8, "disagree": 0, "too_close_to_tell": 2}}, "r²SCAN+rVV10 against rev-vdW-DF2": {"on_each_member's_sign": {"agree": 5, "disagree": 0}, "on_each_pair's_order": {"agree": 10, "disagree": 0}, "mean_difference": -0.164, "mean_absolute_difference_as_percent_of_the_mean_size": 7.6, "mean_absolute_difference_in_changes_between_members_as_percent_of_their_mean_size": 6.2}, "optB88-vdW against rev-vdW-DF2": {"on_each_member's_sign": {"agree": 5, "disagree": 0}, "on_each_pair's_order": {"agree": 10, "disagree": 0}, "mean_difference": -0.396, "mean_absolute_difference_as_percent_of_the_mean_size": 18.4, "mean_absolute_difference_in_changes_between_members_as_percent_of_their_mean_size": 51.2}, "BEEF-vdW against rev-vdW-DF2": {"on_each_member's_sign": {"agree": 5, "disagree": 0}, "on_each_pair's_order": {"agree": 8, "disagree": 0, "too_close_to_tell": 2}, "mean_difference": 0.522, "mean_absolute_difference_as_percent_of_the_mean_size": 24.2, "mean_absolute_difference_in_changes_between_members_as_percent_of_their_mean_size": 39.2}}}, {"quantity": "the change of work function, in eV", "methods_and_checks": ["Plane-wave PAW DFT in VASP 6.6.1, at 0 K with no vibrations. rev-vdW-DF2 relaxed the structures, and r²SCAN+rVV10, optB88-vdW and BEEF-vdW are single points on those. These calculations missed our marks against measured monolayers, as their changes of work function are off by 69 to 87%, mostly too negative, and their energies are unchecked. A second, harder search of 55 random layers found a packing over 0.1 eV lower for 3 of them, by up to 0.3 eV (16%). It moved their changes of work function, which depend strongly on the packing, by about 0.14 eV (12%) on average, and by up to 1.6 eV."], "members": [{"member": "R = butyl", "rev-vdW-DF2": -1.88, "r²SCAN+rVV10": -1.95, "optB88-vdW": -1.81, "BEEF-vdW": -1.71}, {"member": "R = phenyl", "rev-vdW-DF2": -1.94, "r²SCAN+rVV10": -2.05, "optB88-vdW": -1.89, "BEEF-vdW": -1.83}, {"member": "R = octyl", "rev-vdW-DF2": -1.85, "r²SCAN+rVV10": -1.92, "optB88-vdW": -1.77, "BEEF-vdW": -1.67}, {"member": "R = dodecyl", "rev-vdW-DF2": -1.9, "r²SCAN+rVV10": -1.99, "optB88-vdW": -1.83, "BEEF-vdW": -1.75}, {"member": "R = octadecyl", "rev-vdW-DF2": -1.89, "r²SCAN+rVV10": -1.96, "optB88-vdW": -1.79, "BEEF-vdW": -1.72}], "agreement": {"margin": 0.3, "all methods": {"on_each_member's_sign": {"agree": 5, "disagree": 0}, "on_each_pair's_order": {"agree": 0, "disagree": 0, "too_close_to_tell": 10}}, "r²SCAN+rVV10 against rev-vdW-DF2": {"on_each_member's_sign": {"agree": 5, "disagree": 0}, "on_each_pair's_order": {"agree": 0, "disagree": 0, "too_close_to_tell": 10}, "mean_difference": -0.082, "mean_absolute_difference_as_percent_of_the_mean_size": 4.3, "mean_absolute_difference_in_changes_between_members_as_percent_of_their_mean_size": null}, "optB88-vdW against rev-vdW-DF2": {"on_each_member's_sign": {"agree": 5, "disagree": 0}, "on_each_pair's_order": {"agree": 0, "disagree": 0, "too_close_to_tell": 10}, "mean_difference": 0.074, "mean_absolute_difference_as_percent_of_the_mean_size": 3.9, "mean_absolute_difference_in_changes_between_members_as_percent_of_their_mean_size": null}, "BEEF-vdW against rev-vdW-DF2": {"on_each_member's_sign": {"agree": 5, "disagree": 0}, "on_each_pair's_order": {"agree": 0, "disagree": 0, "too_close_to_tell": 10}, "mean_difference": 0.156, "mean_absolute_difference_as_percent_of_the_mean_size": 8.2, "mean_absolute_difference_in_changes_between_members_as_percent_of_their_mean_size": null}}}]}